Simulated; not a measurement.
{"material": "Pm-3m SrTiO₃(110) on R-3m Bi₂Te₃(0001)", "family": "junctions of semiconductors and insulators", "design": {"substrate": "Bi2Te3", "film": "SrTiO3", "fit": 1}, "method": "One abrupt interface between two stoichiometric slabs in vacuum, at 0 K, with the film strained to the substrate. Indices are on the axes of each space group's standard setting. Each crystal was relaxed beforehand in r²SCAN+rVV10 in VASP. The learned potential PET-MAD ranked its faces and endings, and with D3 chose the arrangement, and but for magnetic metals and some other magnets set the film's thinning and inner displacements and each slab's far face, which DFT holds as they are. r²SCAN+rVV10 in our DFT code (PAW, 480 eV, dipole correction) relaxed up to 6 Å on each side of the interface, and the same atoms of each slab alone, for up to three pairs of endings. The values are those of the pair with the highest work of separation less the cost of its two cuts, which is the potential's less what the bare slabs gain in DFT. Band edges are those of the unstrained bulk crystals in HSE06, plus any spin–orbit shift, lined up by the atoms' potentials in each slab's middle, and followed to the interface along any field there. The spin–orbit shifts of Bi₂Te₃ are HSE06's own, on that build. They're how far the whole zone's edges move, against the mean potential, when the coupling is turned on. The spin–orbit shifts of SrTiO₃ are from r²SCAN in VASP.", "check_against_measurements": {"summary": "The valence offsets were compared with published measurements on 103 pairs, whatever face was measured, and the conduction offsets on 40, many of them derived from measured gaps. They were 0.91 and 0.93 eV off (root mean square). Half of the valence offsets were within 0.38 eV, but 19 missed by over 1 eV, and the worst by 3.9 eV. Sorted afterwards, those with a face that is said to be made neutral by a partly filled plane, or with a warning of a field, did no better than predicting no change, and those with a gap of over 6 eV were about 1.2 eV off. The work and the dipole are unchecked. About a fifth of the library was added after this comparison: most of its magnets, ordered alloys and semimetals, every crystal of over 24 atoms, and those with Pr, Nd or a noble gas.", "properties": {"valence offset": {"bar": "missed, with a mean error in a change of 0.92 eV, against a bar of 0.35 and 1.76 for predicting no change", "least_change_taken_as_resolved": "0.95 eV"}, "conduction offset": {"bar": "missed, with a mean error in a change of 0.70 eV, against a bar of 0.35 and 1.42 for predicting no change", "least_change_taken_as_resolved": "0.95 eV"}}}, "known_limit": "Our DFT code often warns that a k-mesh, which is shifted off Γ, lacks the crystal's symmetry. For 107 bulk crystals with that warning, the HSE06 gaps were within 0.1 eV of VASP's. Its effect on the slabs is untested.", "warnings": ["Nothing tests how far the two crystals would react in time, or whether this interface could be grown. Other faces, endings or oxygen contents can give very different values."], "caution": "Some of these results are doubtful; see the notes after them.", "substrate": {"formula": "Bi2Te3", "space_group": "R-3m", "lattice_lengths_A": [4.393, 4.393, 31.582], "face": "(0001)", "cells_in_the_ending": 1, "outer_planes_before_relaxing": "Te, Bi at 1.7 Å", "on_the_relaxed_bare_face": "each element's outermost atom lies at a depth of 0.0 Å for Te and 1.7 Å for Bi", "hse06_gap_eV": 0.08, "r2scan_rvv10_gap_without_spin_orbit_coupling_eV": 0.72, "spin_orbit_coupling_included": true, "bare_ionisation_energy_eV": 5.3, "bare_electron_affinity_eV": 5.22}, "film": {"formula": "SrTiO3", "space_group": "Pm-3m", "lattice_lengths_A": [3.902, 3.902, 3.902], "face": "(110)", "cells_in_the_ending": 1, "outer_planes_before_relaxing": "O, SrTiO at 1.4 Å, O₂ at 2.8 Å (the cut goes through a plane of O₂, and leaves it partly filled, with O)", "on_the_relaxed_bare_face": "each element's outermost atom lies at a depth of 0.0 Å for O, 1.0 Å for Ti and 1.1 Å for Sr", "note": "The lattice lengths are the unstrained crystal's, and the bare levels the strained film's.", "hse06_gap_eV": 3.34, "r2scan_rvv10_gap_without_spin_orbit_coupling_eV": 2.27, "spin_orbit_coupling_included": true, "bare_ionisation_energy_eV": 7.34, "bare_electron_affinity_eV": 4.0}, "fit": "4 cells of SrTiO₃(110) on 5 of Bi₂Te₃(0001), with [001] along [10-10], in 83.6 Å² and 215 atoms; the film is strained by −0.5% and −2.5% in the plane and +1.0% along its normal", "values": {"valence_offset_eV": -1.95, "conduction_offset_eV": 1.3, "work_of_separation_J_per_m2": 0.31, "shortest_distance_across_A": 3.21, "interface_dipole_eV": 0.09, "alignment": "straddling (type I), with the lower conduction edge in Bi₂Te₃ and the higher valence edge in Bi₂Te₃"}, "standard_errors": {}, "definitions": {"valence_offset_eV": "The film's valence edge less the substrate's.", "conduction_offset_eV": "The film's conduction edge less the substrate's.", "work_of_separation_J_per_m2": "The energy to part the interface into two relaxed slabs, with the film still strained.", "shortest_distance_across_A": "The shortest distance between an atom of the substrate and one of the film.", "interface_dipole_eV": "How far joining raises the film's levels against the substrate's, from where a common vacuum level puts them."}, "search": ["the learned potential PET-MAD, with D3's dispersion, relaxed 32 placings, and has a work of separation of 0.36 J/m² for this one", "Bi₂Te₃ ends, before relaxing and in one cell of its face, in Te, Bi at 1.7 Å", "SrTiO₃ ends, before relaxing and in one cell of its face, in O, SrTiO at 1.4 Å, O₂ at 2.8 Å (the cut goes through a plane of O₂, and leaves it partly filled, with O)"], "other_endings": [], "bonding": "shortest distance across 3.21 Å (O–Te, the film's atom first); contacts within 1.17 times their covalent radii and 0.7 Å of both atoms' shortest: Sr–Te 3.6 per nm² at 3.62–3.89 Å", "structure": {"cell_A": [[0.0, 7.609, 0.0], [-10.983, -3.805, 0.0], [0.0, 0.0, 64.0]], "symbols": "Te Bi Te Bi Te Te Bi Te Bi Te Te Bi Te Bi Te Te Bi Te Bi Te Te Bi Te Bi Te Te Bi Te Bi Te Te Bi Te Bi Te Te Bi Te Bi Te Te Bi Te Bi Te Te Bi Te Bi Te Te Bi Te Bi Te Te Bi Te Bi Te Te Bi Te Bi Te Te Bi Te Bi Te Te Bi Te Bi Te O Sr Ti O O O Sr Ti O O O Sr Ti O O O Sr Ti O O O Sr Ti O O O Sr Ti O O O Sr Ti O O O Sr Ti O O O Sr Ti O O O Sr Ti O O O Sr Ti O O O Sr Ti O O O Sr Ti O O O Sr Ti O O O Sr Ti O O O Sr Ti O O O Sr Ti O O O Sr Ti O O O Sr Ti O O O Sr Ti O O O Sr Ti O O O Sr Ti O O O Sr Ti O O O Sr Ti O O O Sr Ti O O O Sr Ti O O O Sr Ti O O O Sr Ti O O", "substrate_atoms": 75, "positions_from_the_learned_potential_A": [[-8.78, 0.0, 7.03], [-6.58, 1.27, 8.74], [-8.78, 2.54, 10.8], [-8.79, 0.0, 12.84], [-6.59, 1.27, 14.56], [-8.79, 2.54, 17.57], [-6.59, 3.8, 19.29], [-6.59, 1.27, 21.33], [-8.79, 2.54, 23.37], [-6.59, 3.8, 25.08], [-6.59, 1.27, 28.1], [-8.79, 2.54, 29.82], [-8.78, -0.01, 31.82], [-6.6, 1.26, 33.88], [-8.8, 2.52, 35.56], [-4.39, 0.0, 7.03], [-2.19, 1.27, 8.74], [-4.39, 2.54, 10.8], [-4.39, 0.0, 12.84], [-2.2, 1.27, 14.56], [-4.39, 2.54, 17.57], [-2.2, 3.8, 19.29], [-2.2, 1.27, 21.33], [-4.39, 2.54, 23.37], [-2.2, 3.8, 25.08], [-2.2, 1.27, 28.1], [-4.39, 2.54, 29.82], [-4.38, -0.0, 31.86], [-2.21, 1.27, 33.93], [-4.45, 2.52, 35.6], [-6.58, 3.81, 7.03], [-4.39, 5.08, 8.74], [-6.59, -1.26, 10.8], [-6.59, 3.8, 12.84], [-4.39, 5.07, 14.56], [-6.59, -1.27, 17.57], [-4.39, -0.0, 19.29], [-4.39, 5.07, 21.33], [-6.59, -1.27, 23.37], [-4.39, -0.0, 25.08], [-4.39, 5.07, 28.1], [-6.59, -1.27, 29.82], [-6.62, 3.82, 31.89], [-4.39, 5.03, 33.9], [-6.55, -1.27, 35.59], [-10.98, -3.8, 7.03], [-8.78, -2.53, 8.74], [-10.98, -1.26, 10.8], [-10.98, -3.8, 12.84], [-8.79, -2.54, 14.56], [-10.98, -1.27, 17.57], [-8.79, -0.0, 19.29], [-8.79, -2.54, 21.33], [-10.98, -1.27, 23.37], [-8.79, -0.0, 25.08], [-8.79, -2.54, 28.1], [-0.0, 2.54, 29.82], [-0.01, -0.0, 31.89], [-8.8, -2.56, 33.96], [-0.04, 2.54, 35.67], [-2.19, 3.81, 7.03], [-10.98, 1.27, 8.74], [-2.19, 6.34, 10.8], [-2.2, 3.8, 12.84], [-0.0, 5.07, 14.56], [-2.2, 6.34, 17.57], [-0.0, 7.61, 19.29], [-0.0, 5.07, 21.33], [-2.2, 6.34, 23.37], [-0.0, 7.61, 25.08], [-10.98, 1.27, 28.1], [-2.2, 6.34, 29.82], [-2.2, 3.81, 31.83], [-10.98, 1.24, 33.87], [-2.16, 6.34, 35.55], [-8.24, 4.43, 56.97], [-1.61, 2.53, 55.85], [-9.66, -3.18, 55.96], [-10.13, -1.28, 56.13], [-0.46, 0.62, 54.57], [-8.72, 4.42, 54.4], [-9.92, -1.28, 53.07], [-1.64, 0.62, 53.11], [-1.75, 2.52, 53.11], [-8.58, 4.43, 51.71], [-0.35, 0.62, 51.71], [-1.72, 2.52, 50.31], [-9.96, -3.18, 50.31], [-9.96, -1.28, 50.31], [-0.35, 0.62, 48.92], [-8.58, 4.43, 48.92], [-9.96, -1.28, 47.53], [-1.72, 0.62, 47.53], [-1.72, 2.52, 47.53], [-8.58, 4.43, 46.13], [-0.35, 0.62, 46.13], [-1.72, 2.52, 44.74], [-9.96, -3.18, 44.74], [-9.96, -1.28, 44.74], [-0.34, 0.63, 43.3], [-8.58, 4.42, 43.4], [-9.94, -1.28, 41.98], [-1.67, 0.62, 41.94], [-1.78, 2.52, 41.92], [-8.78, 4.34, 40.71], [-0.53, 0.6, 40.45], [-1.64, 2.52, 39.16], [-9.73, -3.2, 39.16], [-10.12, -1.28, 39.1], [-8.34, 4.43, 38.11], [-2.75, 4.43, 56.97], [-7.1, -1.28, 55.85], [-4.16, 4.43, 55.96], [-4.64, -1.28, 56.13], [-5.95, 4.43, 54.57], [-3.23, 4.42, 54.4], [-4.43, -1.28, 53.07], [-7.14, 4.43, 53.11], [-7.24, -1.28, 53.11], [-3.09, 4.43, 51.71], [-5.84, 4.43, 51.71], [-7.21, -1.28, 50.31], [-4.46, 4.43, 50.31], [-4.46, -1.28, 50.31], [-5.84, 4.43, 48.92], [-3.09, 4.43, 48.92], [-4.46, -1.28, 47.53], [-7.21, 4.43, 47.53], [-7.21, -1.28, 47.53], [-3.09, 4.43, 46.13], [-5.84, 4.43, 46.13], [-7.21, -1.28, 44.74], [-4.46, 4.43, 44.74], [-4.46, -1.28, 44.74], [-5.83, 4.45, 43.3], [-3.09, 4.41, 43.4], [-4.45, -1.28, 42.01], [-7.16, 4.43, 41.94], [-7.33, -1.28, 41.93], [-3.29, 4.44, 40.7], [-6.02, 4.46, 40.45], [-7.15, -1.28, 39.13], [-4.24, 4.43, 39.16], [-4.65, -1.28, 38.97], [-2.85, 4.38, 38.1], [-8.24, 0.62, 56.97], [-1.61, 6.33, 55.85], [-9.66, 0.62, 55.96], [-10.13, 2.53, 56.13], [-0.46, 4.43, 54.57], [-8.72, 0.62, 54.4], [-9.92, 2.52, 53.07], [-1.64, 4.43, 53.11], [-1.75, 6.33, 53.11], [-8.58, 0.62, 51.71], [-0.35, 4.43, 51.71], [-1.72, 6.33, 50.31], [-9.96, 0.62, 50.31], [-9.96, 2.52, 50.31], [-0.35, 4.43, 48.92], [-8.58, 0.62, 48.92], [-9.96, 2.52, 47.53], [-1.72, 4.43, 47.53], [-1.72, 6.33, 47.53], [-8.58, 0.62, 46.13], [-0.35, 4.43, 46.13], [-1.72, 6.33, 44.74], [-9.96, 0.62, 44.74], [-9.96, 2.52, 44.74], [-0.33, 4.41, 43.3], [-8.58, 0.63, 43.4], [-9.95, 2.52, 42.03], [-1.67, 4.43, 41.94], [-1.78, 6.33, 41.98], [-8.78, 0.7, 40.7], [-0.53, 4.45, 40.45], [-1.69, 6.33, 39.15], [-9.73, 0.64, 39.16], [-10.2, 2.53, 38.92], [-8.34, 0.62, 38.1], [-2.75, 0.62, 56.97], [-7.1, 2.53, 55.85], [-4.16, 0.62, 55.96], [-4.64, 2.53, 56.13], [-5.95, 0.62, 54.57], [-3.23, 0.62, 54.4], [-4.43, 2.52, 53.07], [-7.14, 0.62, 53.11], [-7.24, 2.52, 53.11], [-3.09, 0.62, 51.71], [-5.84, 0.62, 51.71], [-7.21, 2.52, 50.31], [-4.46, 0.62, 50.31], [-4.46, 2.52, 50.31], [-5.84, 0.62, 48.92], [-3.09, 0.62, 48.92], [-4.46, 2.52, 47.53], [-7.21, 0.62, 47.53], [-7.21, 2.52, 47.53], [-3.09, 0.62, 46.13], [-5.84, 0.62, 46.13], [-7.21, 2.52, 44.74], [-4.46, 0.62, 44.74], [-4.46, 2.52, 44.74], [-5.83, 0.59, 43.3], [-3.08, 0.63, 43.4], [-4.45, 2.53, 42.01], [-7.16, 0.62, 41.94], [-7.22, 2.52, 41.97], [-3.29, 0.6, 40.71], [-6.02, 0.59, 40.45], [-7.17, 2.52, 39.2], [-4.24, 0.63, 39.16], [-4.7, 2.53, 39.05], [-2.85, 0.67, 38.1]], "relaxed_positions_A": [[-8.78, 0.0, 7.03], [-6.58, 1.27, 8.74], [-8.78, 2.54, 10.8], [-8.79, 0.0, 12.84], [-6.59, 1.27, 14.56], [-8.79, 2.54, 17.57], [-6.59, 3.8, 19.29], [-6.59, 1.27, 21.33], [-8.79, 2.54, 23.37], [-6.59, 3.8, 25.08], [-6.59, 1.27, 28.1], [-8.79, 2.54, 29.82], [-8.78, -0.02, 31.82], [-6.6, 1.27, 33.86], [-8.79, 2.51, 35.57], [-4.39, 0.0, 7.03], [-2.19, 1.27, 8.74], [-4.39, 2.54, 10.8], [-4.39, 0.0, 12.84], [-2.2, 1.27, 14.56], [-4.39, 2.54, 17.57], [-2.2, 3.8, 19.29], [-2.2, 1.27, 21.33], [-4.39, 2.54, 23.37], [-2.2, 3.8, 25.08], [-2.2, 1.27, 28.1], [-4.39, 2.54, 29.82], [-4.39, -0.01, 31.85], [-2.2, 1.26, 33.92], [-4.44, 2.52, 35.6], [-6.58, 3.81, 7.03], [-4.39, 5.08, 8.74], [-6.59, -1.26, 10.8], [-6.59, 3.8, 12.84], [-4.39, 5.07, 14.56], [-6.59, -1.27, 17.57], [-4.39, 0.0, 19.29], [-4.39, 5.07, 21.33], [-6.59, -1.27, 23.37], [-4.39, 0.0, 25.08], [-4.39, 5.07, 28.1], [-6.59, -1.27, 29.82], [-6.6, 3.82, 31.88], [-4.39, 5.04, 33.88], [-6.55, -1.28, 35.59], [-10.98, -3.8, 7.03], [-8.78, -2.53, 8.74], [-10.98, -1.26, 10.8], [-10.98, -3.8, 12.84], [-8.79, -2.54, 14.56], [-10.98, -1.27, 17.57], [-8.79, 0.0, 19.29], [-8.79, -2.54, 21.33], [-10.98, -1.27, 23.37], [-8.79, 0.0, 25.08], [-8.79, -2.54, 28.1], [0.0, 2.54, 29.82], [-0.0, 0.0, 31.88], [-8.79, -2.57, 33.94], [-0.03, 2.52, 35.64], [-2.19, 3.81, 7.03], [-10.98, 1.27, 8.74], [-2.19, 6.34, 10.8], [-2.2, 3.8, 12.84], [0.0, 5.07, 14.56], [-2.2, 6.34, 17.57], [0.0, 7.61, 19.29], [0.0, 5.07, 21.33], [-2.2, 6.34, 23.37], [0.0, 7.61, 25.08], [-10.98, 1.27, 28.1], [-2.2, 6.34, 29.82], [-2.2, 3.8, 31.84], [-10.98, 1.26, 33.85], [-2.16, 6.32, 35.55], [-8.24, 4.43, 56.98], [-1.61, 2.53, 55.85], [-9.66, -3.18, 55.96], [-10.13, -1.28, 56.14], [-0.46, 0.62, 54.58], [-8.72, 4.43, 54.4], [-9.92, -1.28, 53.08], [-1.65, 0.62, 53.12], [-1.75, 2.52, 53.12], [-8.59, 4.43, 51.72], [-0.35, 0.62, 51.72], [-1.72, 2.52, 50.32], [-9.96, -3.18, 50.32], [-9.96, -1.28, 50.32], [-0.35, 0.62, 48.93], [-8.59, 4.43, 48.93], [-9.96, -1.28, 47.54], [-1.72, 0.62, 47.54], [-1.72, 2.52, 47.54], [-8.59, 4.43, 46.14], [-0.35, 0.62, 46.14], [-1.72, 2.52, 44.75], [-9.96, -3.18, 44.75], [-9.96, -1.28, 44.75], [-0.34, 0.63, 43.31], [-8.58, 4.42, 43.4], [-9.95, -1.28, 41.98], [-1.68, 0.62, 41.95], [-1.78, 2.52, 41.93], [-8.77, 4.35, 40.71], [-0.52, 0.6, 40.47], [-1.64, 2.52, 39.18], [-9.73, -3.2, 39.16], [-10.12, -1.28, 39.1], [-8.32, 4.43, 38.12], [-2.75, 4.43, 56.98], [-7.11, -1.28, 55.85], [-4.17, 4.43, 55.96], [-4.64, -1.28, 56.14], [-5.95, 4.43, 54.58], [-3.23, 4.43, 54.4], [-4.43, -1.28, 53.08], [-7.14, 4.43, 53.12], [-7.24, -1.28, 53.12], [-3.09, 4.43, 51.72], [-5.84, 4.43, 51.72], [-7.21, -1.28, 50.32], [-4.47, 4.43, 50.32], [-4.47, -1.28, 50.32], [-5.84, 4.43, 48.93], [-3.09, 4.43, 48.93], [-4.47, -1.28, 47.54], [-7.21, 4.43, 47.54], [-7.21, -1.28, 47.54], [-3.09, 4.43, 46.14], [-5.84, 4.43, 46.14], [-7.21, -1.28, 44.75], [-4.47, 4.43, 44.75], [-4.47, -1.28, 44.75], [-5.83, 4.45, 43.31], [-3.09, 4.41, 43.4], [-4.46, -1.28, 42.0], [-7.17, 4.43, 41.95], [-7.32, -1.28, 41.93], [-3.28, 4.44, 40.71], [-6.01, 4.45, 40.47], [-7.15, -1.28, 39.16], [-4.24, 4.42, 39.16], [-4.66, -1.28, 38.98], [-2.83, 4.39, 38.12], [-8.24, 0.62, 56.98], [-1.61, 6.33, 55.85], [-9.66, 0.62, 55.96], [-10.13, 2.53, 56.14], [-0.46, 4.43, 54.58], [-8.72, 0.62, 54.4], [-9.92, 2.52, 53.08], [-1.65, 4.43, 53.12], [-1.75, 6.33, 53.12], [-8.59, 0.62, 51.72], [-0.35, 4.43, 51.72], [-1.72, 6.33, 50.32], [-9.96, 0.62, 50.32], [-9.96, 2.52, 50.32], [-0.35, 4.43, 48.93], [-8.59, 0.62, 48.93], [-9.96, 2.52, 47.54], [-1.72, 4.43, 47.54], [-1.72, 6.33, 47.54], [-8.59, 0.62, 46.14], [-0.35, 4.43, 46.14], [-1.72, 6.33, 44.75], [-9.96, 0.62, 44.75], [-9.96, 2.52, 44.75], [-0.34, 4.42, 43.31], [-8.58, 0.63, 43.4], [-9.96, 2.52, 42.03], [-1.68, 4.43, 41.95], [-1.78, 6.33, 41.98], [-8.77, 0.7, 40.71], [-0.52, 4.45, 40.47], [-1.68, 6.33, 39.17], [-9.73, 0.64, 39.16], [-10.2, 2.52, 38.92], [-8.32, 0.62, 38.12], [-2.75, 0.62, 56.98], [-7.11, 2.53, 55.85], [-4.17, 0.62, 55.96], [-4.64, 2.53, 56.14], [-5.95, 0.62, 54.58], [-3.23, 0.62, 54.4], [-4.43, 2.52, 53.08], [-7.14, 0.62, 53.12], [-7.24, 2.52, 53.12], [-3.09, 0.62, 51.72], [-5.84, 0.62, 51.72], [-7.21, 2.52, 50.32], [-4.47, 0.62, 50.32], [-4.47, 2.52, 50.32], [-5.84, 0.62, 48.93], [-3.09, 0.62, 48.93], [-4.47, 2.52, 47.54], [-7.21, 0.62, 47.54], [-7.21, 2.52, 47.54], [-3.09, 0.62, 46.14], [-5.84, 0.62, 46.14], [-7.21, 2.52, 44.75], [-4.47, 0.62, 44.75], [-4.47, 2.52, 44.75], [-5.83, 0.6, 43.31], [-3.09, 0.63, 43.4], [-4.46, 2.52, 42.0], [-7.17, 0.62, 41.95], [-7.22, 2.52, 41.98], [-3.28, 0.6, 40.71], [-6.01, 0.6, 40.47], [-7.16, 2.52, 39.22], [-4.24, 0.62, 39.16], [-4.69, 2.52, 39.05], [-2.83, 0.66, 38.12]], "largest_force_eV_per_A": 0.038}, "notes_on_the_results": {"warnings": ["Spin–orbit coupling may close or invert Bi₂Te₃'s gap, so its edges may be out by a few tenths of an eV.", "SrTiO₃'s bare levels, and so the dipole, are those of its partly filled plane, and may be far from a real surface's. So may the line-up, where the crystals hardly bond.", "The comparison with measurements had no search of the whole zone, and took every spin–orbit shift from r²SCAN, so it doesn't test how the edges of Bi₂Te₃ are found here."]}, "run_times": ["structure search with the learned potential PET-MAD and D3 (215 atoms): 594 s on 16 vCPUs (AMD EPYC).", "r²SCAN+rVV10 potentials and edges of a bulk crystal in our DFT code, 2 runs (5 atoms): 4 to 7 s each on 16 vCPUs (AMD EPYC).", "HSE06 band edges of a bulk crystal in our DFT code, 2 runs (5 atoms): 5 to 10 s each on 16 vCPUs (AMD EPYC, Intel Xeon).", "r²SCAN+rVV10 relaxation of a slab in our DFT code, 3 runs (75 to 215 atoms): 39 to 1,065 s each on 16 vCPUs (AMD EPYC, Intel Xeon).", "r²SCAN+rVV10 single point of a slab in our DFT code, 3 runs (75 to 215 atoms): 59 to 631 s each on 16 vCPUs (AMD EPYC, Intel Xeon).", "HSE06 band edges of Bi₂Te₃, at listed points and over the zone, in our DFT code (5 atoms): 14 s on 16 vCPUs (AMD EPYC).", "HSE06 band edges of Bi₂Te₃ over the zone, without and with spin–orbit coupling, each started from r²SCAN, in our DFT code (5 atoms): 174 s on 16 vCPUs (Intel Xeon).", "HSE06 band edges of SrTiO₃, at listed points and over the zone, in our DFT code (5 atoms): 12 s on 16 vCPUs (Intel Xeon)."]}